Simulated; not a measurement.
{"title": "Ordered monolayers of R–NH₂ (R = 1H,1H,2H,2H-perfluorodecyl) on bare Ag(111)", "method": "Plane-wave PAW DFT in VASP 6.6.1, at 0 K with no vibrations. rev-vdW-DF2 relaxed the structures, and r²SCAN+rVV10, optB88-vdW and BEEF-vdW are single points on those. The three vdW-DFs use VASP's recommended PAW datasets at 500 eV, and r²SCAN+rVV10 harder ones at 600 eV. The single points have real-space projectors, a dipole correction and on a metal a finer mesh of k-points than the relaxations. Smearing is Gaussian, of 0.15 eV on a metal and otherwise 0.03, and energies are extrapolated to none. At each density, rigid molecules with extended chains were packed from random starts, the learned potential PET-MAD-S with D3 relaxed and varied the best of those, and DFT relaxed the lowest few. The free molecule is the lowest of up to four conformers, with its chain extended.", "known_errors": "This kind of calculation missed our marks against measured monolayers, each of which was compared at its measured density, or else at the one with the lowest energy per molecule. For 33 layers the change of work function was off by 0.5 to 0.6 eV (69 to 87%, by the functional), mostly too negative, which is about as poor as guessing one value. Only 8 of those were measured from a clean face, and there rev-vdW-DF2 was off by 0.4 eV (56%). The tilts of 22 were off by 23° (109%), mostly too large. The thicknesses of 13 were off by 18%, and the densities of 18 by 19%, both mostly too small. The energies are unchecked. A second, harder search of 55 random layers found a packing over 0.1 eV lower for 3 of them, by up to 0.3 eV (16%). It moved their changes of work function, which depend strongly on the packing, by about 0.14 eV (12%) on average, and by up to 1.6 eV. Finer k-points moved 16 layers' energies by at most 0.02 eV (0.3% on average). The layer is a perfect crystal with at most three molecules in its cell, on a flat face. So small a cell can space the heads unevenly, which overstates a layer's crowding. A real layer has disordered chains, domains and pinholes, and may rebuild the face, as thiolates do on Cu, Ag and Au by binding adatoms. The search started from the stated form of the head, with acidic protons free to move, so another form may be lower. No barrier to forming the layer, or to its falling apart, was calculated. The energies leave out the entropy that a gas loses on binding, and any solvent, so they don't by themselves say which density forms. ", "face": {"name": "bare Ag(111)", "made": "The slab was cut from the bulk crystal, with 4 atomic layers. The lowest 2 are held at the bulk's places. It keeps the lattice constants of r²SCAN+rVV10, and was relaxed again in each layer's own cell."}, "molecule": {"formula": "C₁₀H₆F₁₇N", "smiles": "NCCC(F)(F)C(F)(F)C(F)(F)C(F)(F)C(F)(F)C(F)(F)C(F)(F)C(F)(F)F", "R": "1H,1H,2H,2H-perfluorodecyl"}, "equation": "R–NH₂ → RNH₂*", "notation": "* marks what is on the face, and a negative energy is downhill from the clean face and the gas. A tilt is from the face's normal, and the thickness runs from the clean face's highest atom to each molecule's highest, both other than H, and is averaged over the cell's molecules. The change of work function is that of the vacuum level over the face, against that under the slab.", "layers": [{"molecules_per_nm²": 3.47, "area_per_molecule_Å²": 28.8, "molecules_in_the_cell": 1, "k_points": "8×8", "energy_of_the_equation_per_molecule_eV": {"rev-vdW-DF2": -1.2, "r²SCAN+rVV10": -1.48, "optB88-vdW": -1.73, "BEEF-vdW": -1.18}, "energy_per_area_in_rev-vdW-DF2_eV_per_nm²": -4.2, "change_of_work_function_eV": {"rev-vdW-DF2": -1.19, "r²SCAN+rVV10": -1.18, "optB88-vdW": -1.19, "BEEF-vdW": -1.05}, "work_function_of_the_clean_slab_eV": {"rev-vdW-DF2": 4.76, "r²SCAN+rVV10": 4.51, "optB88-vdW": 4.77, "BEEF-vdW": 4.63}, "tilt_of_each_tail_degrees": [33], "thickness_Å": 14.1, "gauche_bonds_within_the_cell's_tails": 0, "each_molecule's_bonds_to_the_face_Å": ["N–Ag 2.45"], "packings_relaxed_with_the_potential": 74, "DFT's_other_packings_above_it_eV_per_molecule": [0.01, 0.02]}, {"molecules_per_nm²": 2.78, "area_per_molecule_Å²": 36.0, "molecules_in_the_cell": 1, "k_points": "6×9", "energy_of_the_equation_per_molecule_eV": {"rev-vdW-DF2": -1.21, "r²SCAN+rVV10": -1.56, "optB88-vdW": -1.77, "BEEF-vdW": -1.07}, "energy_per_area_in_rev-vdW-DF2_eV_per_nm²": -3.4, "change_of_work_function_eV": {"rev-vdW-DF2": -0.95, "r²SCAN+rVV10": -0.94, "optB88-vdW": -0.94, "BEEF-vdW": -0.85}, "work_function_of_the_clean_slab_eV": {"rev-vdW-DF2": 4.77, "r²SCAN+rVV10": 4.53, "optB88-vdW": 4.79, "BEEF-vdW": 4.65}, "tilt_of_each_tail_degrees": [50], "thickness_Å": 11.5, "gauche_bonds_within_the_cell's_tails": 0, "each_molecule's_bonds_to_the_face_Å": ["N–Ag 2.46"], "packings_relaxed_with_the_potential": 77, "DFT's_other_packings_above_it_eV_per_molecule": [0.01, 0.02]}, {"molecules_per_nm²": 2.32, "area_per_molecule_Å²": 43.2, "molecules_in_the_cell": 1, "k_points": "6×7", "energy_of_the_equation_per_molecule_eV": {"rev-vdW-DF2": -1.25, "r²SCAN+rVV10": -1.54, "optB88-vdW": -1.73, "BEEF-vdW": -1.11}, "energy_per_area_in_rev-vdW-DF2_eV_per_nm²": -2.9, "change_of_work_function_eV": {"rev-vdW-DF2": -0.94, "r²SCAN+rVV10": -0.93, "optB88-vdW": -0.9, "BEEF-vdW": -0.84}, "work_function_of_the_clean_slab_eV": {"rev-vdW-DF2": 4.77, "r²SCAN+rVV10": 4.52, "optB88-vdW": 4.78, "BEEF-vdW": 4.63}, "tilt_of_each_tail_degrees": [56], "thickness_Å": 10.6, "gauche_bonds_within_the_cell's_tails": 0, "each_molecule's_bonds_to_the_face_Å": ["N–Ag 2.43"], "packings_relaxed_with_the_potential": 80, "DFT's_other_packings_above_it_eV_per_molecule": [0.03, 0.13]}], "between_the_densities": {"molecules_per_nm²_with_the_lowest_energy_per_molecule": {"rev-vdW-DF2": 2.32, "r²SCAN+rVV10": 2.78, "optB88-vdW": 2.78, "BEEF-vdW": 3.47}, "one_density_is_within_0.05_eV_of_the_lowest_in_every_method": false, "energy_of_each_added_molecule_eV": {"from 2.32 to 2.78 per nm²": {"rev-vdW-DF2": -1.0, "r²SCAN+rVV10": -1.7, "optB88-vdW": -1.9, "BEEF-vdW": -0.9}, "from 2.78 to 3.47 per nm²": {"rev-vdW-DF2": -1.2, "r²SCAN+rVV10": -1.1, "optB88-vdW": -1.6, "BEEF-vdW": -1.6}}, "note": "An added molecule's energy is a small difference between two layers, which magnifies their errors several times."}, "structure_of_one_layer": {"molecules_per_nm²": 3.47, "cell_Å": [[2.883, 4.993, 0.0], [-2.883, 4.993, 0.0], [0.0, 0.0, 42.0]], "atoms_Å": ["Ag -1.44 4.16 1.00 held", "Ag 0.00 3.33 3.35 held", "Ag 1.44 2.50 5.67", "Ag -0.00 6.65 8.02", "Ag 0.00 1.66 1.00 held", "Ag -1.44 5.82 3.35 held", "Ag -0.01 4.98 5.69", "Ag 1.44 4.16 8.03", "Ag 0.00 6.66 1.00 held", "Ag 1.44 5.82 3.35 held", "Ag 2.89 4.98 5.69", "Ag -1.45 4.15 8.12", "Ag 1.44 4.16 1.00 held", "Ag 0.00 8.32 3.35 held", "Ag 1.44 7.50 5.69", "Ag -0.00 1.67 8.00", "N -1.34 4.14 10.57", "C -2.04 5.27 11.18", "C -1.96 5.41 12.71", "C -0.58 5.75 13.23", "F 0.01 6.76 12.47", "F 0.27 4.66 13.14", "C -0.62 6.25 14.71", "F -1.28 7.45 14.70", "F -1.37 5.35 15.42", "C 0.74 6.44 15.45", "F 1.37 5.24 15.51", "F 1.51 7.30 14.70", "C 0.61 7.03 16.91", "F 0.07 8.28 16.82", "F -0.23 6.22 17.62", "C 1.97 7.14 17.69", "F 2.82 7.93 16.97", "F 2.50 5.89 17.80", "C 1.84 7.74 19.14", "F 0.98 6.96 19.86", "F 1.32 9.00 19.04", "C 3.19 7.84 19.93", "F 3.71 6.59 20.06", "F 4.06 8.62 19.23", "C 3.08 8.45 21.36", "F 2.27 7.70 22.15", "F 4.32 8.46 21.90", "F 2.61 9.71 21.33", "H -1.70 3.24 10.88", "H -0.33 4.16 10.74", "H -3.11 5.18 10.91", "H -1.68 6.20 10.70", "H -2.64 6.23 13.01", "H -2.30 4.50 13.22"]}, "run_times": ["rev-vdW-DF2 relaxation of a molecule in VASP, with the learned potential PET-MAD-S choosing the steps, 2 runs (34 atoms): 573 to 950 s each on 32 vCPUs (AMD EPYC, Intel Xeon).", "single points of a molecule in VASP, in rev-vdW-DF2, optB88-vdW, BEEF-vdW (34 atoms): 1,063 s on 32 vCPUs (AMD EPYC).", "single points of a molecule in VASP, in r²SCAN+rVV10 (34 atoms): 461 s on 32 vCPUs (AMD EPYC).", "search over packings with the learned potential PET-MAD-S and D3, 3 runs (50 to 58 atoms): 256 to 390 s each on 16 vCPUs (AMD EPYC, Intel Xeon).", "rev-vdW-DF2 relaxation in VASP, with the learned potential PET-MAD-S choosing the steps, 11 runs (16 to 50 atoms): 361 to 3,626 s each on 16 vCPUs (AMD EPYC).", "single points in VASP, in rev-vdW-DF2, optB88-vdW, BEEF-vdW, 7 runs (16 to 50 atoms): 939 to 2,822 s each on 16 vCPUs (AMD EPYC).", "single points in VASP, in r²SCAN+rVV10, 6 runs (16 to 58 atoms): 1,772 to 3,725 s each on 32 vCPUs (AMD EPYC, Intel Xeon).", "single points in VASP, in rev-vdW-DF2, with spin (50 atoms): 1,469 s on 16 vCPUs (AMD EPYC).", "rev-vdW-DF2 relaxation in VASP, with the learned potential PET-MAD-S choosing the steps, 6 runs (54 to 58 atoms): 1,755 to 2,867 s each on 32 vCPUs (AMD EPYC, Intel Xeon).", "single points in VASP, in rev-vdW-DF2, optB88-vdW, BEEF-vdW, 3 runs (54 to 58 atoms): 1,545 to 2,648 s each on 32 vCPUs (AMD EPYC, Intel Xeon).", "single points in VASP, in rev-vdW-DF2, with spin, 2 runs (54 to 58 atoms): 539 to 804 s each on 32 vCPUs (AMD EPYC)."]}